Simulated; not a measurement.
{"formula": "Hf2NiRh", "space_group": "P2_1/m", "property": "Bader charges", "method": {"name": "r²SCAN, with Bader's analysis of the density", "program": "our DFT code", "known_error": "In our tests on over 100 crystals, our DFT code's and VASP's mean charges of an element differed by 0.01 e in the median, and by about 0.3 e at most, in perchlorates, where our DFT code's match a calculation with all the electrons."}, "notes": ["A Bader charge is not an oxidation state: in a salt it's usually smaller, and in an alloy it also counts how the atoms share the space.", "Our own script averages the atoms' charges, and gives any maximum of the density on a bond between two like atoms of a non-metal or metalloid to those atoms.", "Electrons between the atoms, as in an electride, count as an atom's unless the density has a maximum there.", "The values leave out spin–orbit coupling."], "values": {"mean_charges_e": {"Hf": 1.56, "Ni": -1.28, "Rh": -1.83}, "mean_basin_volumes_Å3": {"Hf": 14.0, "Ni": 17.3, "Rh": 22.2}}, "structure": {"cell": {"a": 5.202, "b": 4.214, "c": 6.478, "beta": 108.13}, "sites": [["Hf", "2e", 0.2094, 0.25, 0.4306], ["Hf", "2e", 0.2244, 0.25, 0.93], ["Ni", "2e", 0.6746, 0.25, 0.2995], ["Rh", "2e", 0.6793, 0.25, 0.7885]], "relaxed_in": "r²SCAN", "starting_structure": "a guess, made by putting other elements into a known structure and scaling its cell"}, "ground_state": {"method": "r²SCAN", "program": "our DFT code", "energy_above_hull_meV_per_atom": 30, "magnetic_order": "none"}, "run_times": {"this_property": ["Our DFT code, r²SCAN single point with Bader charges (8 atoms, 640 k-points): 25 s on 16 vCPUs (AMD EPYC)."]}}